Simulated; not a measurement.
{"formula": "Ba3MgPt2O9", "space_group": "P6_3/mmc", "property": "Bader charges", "method": {"name": "r²SCAN, with Bader's analysis of the density", "program": "our DFT code", "known_error": "In our tests on over 100 crystals, our DFT code's and VASP's mean charges of an element differed by 0.01 e in the median, and by about 0.3 e at most, in perchlorates, where our DFT code's match a calculation with all the electrons."}, "notes": ["Sites are numbered by element in the order of the structure's list, and are given only where an element's atoms differ by 0.05 e or more.", "A Bader charge is not an oxidation state: in a salt it's usually smaller, and in an alloy it also counts how the atoms share the space.", "Our own script averages the atoms' charges, and gives any maximum of the density on a bond between two like atoms of a non-metal or metalloid to those atoms.", "Electrons between the atoms, as in an electride, count as an atom's unless the density has a maximum there.", "The values leave out spin–orbit coupling.", "The remaining notes are on the crystal's structure and ground state.", "Without a U, r²SCAN can turn an insulating oxide or halide with moments into a metal.", "r²SCAN can give a metal moments that are too large, or that the real one lacks, and can choose the wrong order."], "caution": "The crystal's structure or ground state is in some doubt; see the notes after the results.", "structure": {"cell": {"a": 5.774, "c": 14.391}, "sites": [["Ba", "2b", 0, 0, 0.25], ["Ba", "4f", "1/3", "2/3", 0.085], ["Mg", "2a", 0, 0, 0], ["Pt", "4f", "1/3", "2/3", 0.6549], ["O", "6h", 0.516, 0.032, 0.25], ["O", "12k", 0.1699, 0.3398, 0.5809]], "relaxed_in": "r²SCAN", "starting_structure": "a guess, made by putting other elements into another crystal's structure, and relaxing or resizing it with learned potentials"}, "values": {"mean_charges_e": {"Ba": 1.61, "Mg": 1.78, "Pt": 1.7, "O": -1.11}, "charges_of_unlike_sites_e": {"O1": -1.03, "O2": -1.16}, "mean_basin_volumes_Å3": {"Ba": 22.1, "Mg": 4.5, "Pt": 11.5, "O": 12.7}}, "ground_state": {"method": "r²SCAN", "program": "our DFT code", "energy_above_hull_meV_per_atom": 0, "magnetic_order": "ferromagnetic"}, "notes_on_the_results": {"notes": ["The remaining notes are on the crystal's structure and ground state.", "The Pt ions lie on a symmetry axis and, by a rough count from the net moment, may have their d level partly filled. Uniform strains that split it led to no clearly lower state, but no run started from a Jahn–Teller distortion that alternates from ion to ion. So r²SCAN could have missed a gap that needs such a distortion, or an order of the orbitals or charges.", "The ground state's Fermi level lies about 0.4 eV below a gap of about 1.9 eV, with 4 holes between them for every 30 atoms.", "The moments vanish in a run with spin–orbit coupling, so the magnetic order that is given may exist only without it."]}, "run_times": {"this_property": ["Our DFT code, r²SCAN single point with Bader charges (30 atoms, 324 k-points, spin-polarised): 74 s on 16 vCPUs (AMD EPYC)."]}}